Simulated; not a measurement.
{"reaction": "Si(OCH3)4 + Al(CH3)3 → Si(CH3)(OCH3)3 + Al(CH3O)(CH3)2", "what": "Exchange of ligands in the gas: CH3O on Si changes places with CH3 on the Al of Al(CH3)3.", "about": "One reaction of two uncharged molecules in the gas. The first is a precursor for atomic layer or chemical vapour deposition, a fragment of one or the product of its earlier exchanges, and the other a co-reactant, etchant, by-product or radical that it may meet. Such reactions run where doses overlap, and are only analogues of those on a surface. The reaction was listed by rule, so the same pair may react faster in another way, and its molecules may never have been made. Each is taken as a monomer, though some, such as BH3 and many of Al's, dimerise. Formulas show which atoms are joined, and no multiple bonds.", "method": {"program": "PySCF 2.15.1, in Gaussian basis sets with density fitting. Elements beyond Kr have scalar-relativistic core potentials, and lighter ones no relativity.", "search": "The learned potential OrbMol-v2 searched each molecule's shapes, conformers and spins. It sought the path from random guesses with the bonds half made, and by drawing the free molecules together, and followed each saddle down on both sides. Isomers of one complex are taken to interconvert freely.", "structures": "The lowest few forms of each molecule and the lowest path's saddles were relaxed in ωB97X-D3(BJ), in def2-TZVP with def2-SVP on C and H. So were that path's intermediates, and the reactants' complex and the deepest one where the potential binds them by over 34 kJ/mol, in one whole spin. That functional also gave the harmonic vibrations (by finite differences), the dipoles, the Mayer bond orders and the Hirshfeld charges, whose free atoms are spherical, spin-restricted Hartree–Fock ones.", "energies": "Single points on those structures in def2-TZVPD, with no counterpoise correction. ωB97M-V is the main method, and each molecule has the spin that is lowest in it. Open shells are unrestricted, and so is a singlet saddle, pair's complex or molecule with a partly filled d shell, where ωB97X-D3(BJ) finds that lower. Those states were tested for stability only in that functional, from which the others start. The d⁰ molecules of Cr, Ru and Os were tested too, unless a doubt says otherwise, but are taken as open shells only where all four functionals prefer that by 8 kJ/mol or more, since exact exchange favours it. Other singlet molecules are restricted and untested. r²SCAN has no exact exchange, and usually puts barriers too low. Spin–orbit coupling is left out, but for the levels of free O, OH and halogen atoms, which are from separate first-order PBE0 runs in our DFT code.", "CCSD(T)": "On restricted Hartree–Fock orbitals with a frozen core, in def2-TZVPP, plus MP2's change on going to def2-QZVPP. It isn't extrapolated to a complete basis. Transition metals' outer s and p shells, and the d shells of Ga to Br and In to I, are correlated in these valence bases with no counterpoise correction, which overbinds their saddles and complexes (by up to 26 kJ/mol, or 39%, in a few tests in MP2).", "thermal_terms": "Ideal gases at 1 bar, of rigid rotors with unscaled harmonic vibrations, each in one conformer. The entropy of modes under about 100 cm⁻¹ is damped by Grimme's formula. All the methods share these terms.", "rates": "Transition-state theory from the free reactants over each saddle, with Eckart's tunnelling. That is in series with their meeting, as hard spheres 5 Å across, and with the products' parting, by detailed balance with such a meeting (or for a single product, with its falling apart at kT/h). They're forward rates, in the limit of high pressure, with any complex in a steady state. An error of 10 kJ/mol changes one eightfold at 300 °C. The shared entropies' error can be tenfold too, and isn't in the spread."}, "known_errors": ["Against measurements on small molecules, ωB97M-V missed three of our five marks. Its reaction enthalpies are off by 7 kJ/mol on average (8%) in 27 cases with no transition metal, which passed, and by 20 (24%) in 14 with one, which missed. Its 16 rates of abstraction are off threefold on average, which passed. Its 12 other rates are off twentyfold, and their changes between like cases by 106%, which missed. The worst are its only two of transition metals: Ti(NMe2)4 with NH3 is ten million times too slow, for no known reason, and Fe(CO)4 with H2, which changes spin, 20,000 times too fast. Its 20 activation energies are off by 7 kJ/mol (42%), which missed. In that order CCSD(T), which lacks that Ti case, is off by 6%, 16%, elevenfold, eightfold and 21%. Four more cases have no calculated rate. Nearly all the rates are of silanes and germanes, and none is of Mo, W, Ru, Rh or Ir, nor of an exchange between centres, a silylation, an addition to an oxo or a transfer of O.", "In 47 random cases with a rate, most of them small, a separate search from other random starts gave one over ten times higher in 1 (2%), by 300,000 times, and over ten times lower in 2.", "DFT refines only the potential's lowest saddle for a stage, unless that fails. "], "molecules": {"Si(OCH3)4": {"spin": "singlet", "reacting_bonds": ["Si–O 1.63 Å, order 1.21"], "charges_e": ["Si +0.55"], "dipole_D": 0.01, "symmetry_number": 2}, "Al(CH3)3": {"spin": "singlet", "reacting_bonds": ["Al–C 1.96 Å, order 1.05"], "dipole_D": 0.01, "symmetry_number": 6}, "Si(CH3)(OCH3)3": {"spin": "singlet", "reacting_bonds": ["Si–C 1.85 Å, order 1.17"], "charges_e": ["Si +0.51"], "dipole_D": 1.27, "symmetry_number": 1}, "Al(CH3O)(CH3)2": {"spin": "singlet", "reacting_bonds": ["Al–O 1.70 Å, order 1.14"], "charges_e": ["Al +0.62"], "dipole_D": 1.07, "symmetry_number": 1}}, "reaction_enthalpy_at_298_K_kJ_mol": {"ωB97M-V": -29.2, "PW6B95-D3(BJ)": -30.1, "PBE0-D3(BJ)": -30.7, "r²SCAN-D4": -30.8, "CCSD(T)": -28.7, "range": "2.1 kJ/mol, 7% of their mean size", "signs": "agree"}, "of_which_zero_point_kJ_mol": 2.8, "reaction_entropy_at_298_K_J_mol_K": 19.4, "ωB97M-V_reaction_free_energy_at_1_bar_kJ_mol": {"100 °C": -36.9, "200 °C": -39.4, "300 °C": -42.1, "400 °C": -44.8}, "paths": [{"whole_spin": "singlet", "tries": 224, "path": "The lowest found. A lower one may exist.", "stages": [{"saddle_between": "the reactants' complex and the products' complex, by descents on the potential, whose saddle is like this one", "imaginary_mode_cm-1": "173i", "enthalpy_over_the_free_reactants_at_298_K_kJ_mol": {"ωB97M-V": 19.4, "PW6B95-D3(BJ)": 13.9, "PBE0-D3(BJ)": 18.7, "r²SCAN-D4": 14.7, "range": "5.5 kJ/mol, 33% of their mean size", "signs": "agree"}, "of_which_zero_point_kJ_mol": 12.4, "entropy_at_298_K_J_mol_K": -223.2, "parting": ["Si–O 1.79 Å, order 0.72", "Al–C 2.06 Å, order 0.69"], "forming": ["Si–C 2.31 Å, order 0.48", "Al–O 1.82 Å, order 0.60"], "charge_on_the_first_reactants_atoms_e": 0.04, "structure_Å": "C 0.00 0.00 0.00; H -0.62 0.03 0.91; H 0.96 -0.48 0.25; H 0.20 1.04 -0.32; O -0.61 -0.74 -1.03; Si -2.22 -1.15 -1.18; O -3.83 -1.13 -1.95; C -4.54 -2.28 -2.42; H -4.12 -2.63 -3.37; H -5.60 -1.98 -2.55; H -4.47 -3.09 -1.68; O -2.68 -1.34 0.39; C -3.98 -1.16 0.90; H -4.39 -0.17 0.64; H -3.93 -1.24 2.00; H -4.68 -1.93 0.52; O -1.92 -2.55 -2.02; C -0.73 -3.30 -1.93; H -0.91 -4.28 -2.40; H 0.10 -2.80 -2.45; H -0.43 -3.46 -0.88; Al -4.03 0.57 -2.58; C -3.49 0.70 -4.45; H -4.25 0.28 -5.13; H -3.34 1.75 -4.77; H -2.54 0.17 -4.65; C -5.75 1.29 -1.97; H -5.88 1.23 -0.88; H -6.59 0.75 -2.42; H -5.87 2.35 -2.26; C -2.44 1.14 -1.39; H -1.49 1.37 -1.90; H -3.06 2.06 -1.52; H -2.28 1.16 -0.31"}], "lowest_complexes_found": [{"what": "the products' complex", "enthalpy_over_the_free_reactants_at_298_K_kJ_mol": {"ωB97M-V": -122.7, "PW6B95-D3(BJ)": -123.1, "PBE0-D3(BJ)": -118.1, "r²SCAN-D4": -122.5, "range": "5.0 kJ/mol, 4% of their mean size", "signs": "agree"}, "entropy_at_298_K_J_mol_K": -183.6, "parting": ["Si–O 2.77 Å, order 0.07", "Al–C 3.75 Å, order 0.00"], "forming": ["Si–C 1.85 Å, order 1.19", "Al–O 1.75 Å, order 0.89"], "other_bonds_between_the_two": ["O–Al 1.93 Å, order 0.48"], "charge_on_the_first_reactants_atoms_e": 0.04}, {"what": "the reactants' complex", "enthalpy_over_the_free_reactants_at_298_K_kJ_mol": {"ωB97M-V": -78.9, "PW6B95-D3(BJ)": -79.2, "PBE0-D3(BJ)": -73.7, "r²SCAN-D4": -76.8, "range": "5.5 kJ/mol, 7% of their mean size", "signs": "agree"}, "entropy_at_298_K_J_mol_K": -183.8, "parting": ["Si–O 1.68 Å, order 0.97", "Al–C 1.97 Å, order 1.04"], "forming": ["Si–C 3.63 Å, order 0.00", "Al–O 2.02 Å, order 0.38"], "charge_on_the_first_reactants_atoms_e": 0.3}]}], "rates": {"°C": [100, 200, 300, 400], "log10_rate_constant_cm3_per_molecule_and_s": {"ωB97M-V": [-20.6, -19.6, -18.9, -18.4], "PW6B95-D3(BJ)": [-19.8, -19.0, -18.4, -18.0], "PBE0-D3(BJ)": [-20.5, -19.6, -18.9, -18.4], "r²SCAN-D4": [-19.9, -19.1, -18.5, -18.0], "range": [0.8, 0.6, 0.5, 0.4]}, "ωB97M-V_log10_chance_per_collision": [-11.1, -10.2, -9.5, -9.0], "ωB97M-V_limited_at_300_°C_by": "a saddle", "ωB97M-V_tunnelling_factor_at_the_highest_saddle": [1.0, 1.0, 1.0, 1.0]}, "run_times": ["search over shapes, conformers and spins, with the learned potential OrbMol-v2, 4 runs (13 to 21 atoms): 26 to 131 s each on 4 vCPUs (AMD EPYC).", "ωB97X-D3(BJ) relaxations and vibrations, and single points in four functionals, in PySCF, 3 runs (14 to 21 atoms): 233 to 1,217 s each on 8 vCPUs (AMD EPYC).", "ωB97X-D3(BJ) relaxations and vibrations, and single points in four functionals, in PySCF (13 atoms): 320 s on 4 vCPUs (AMD EPYC).", "search for a reaction's path, with the learned potential OrbMol-v2, 2 runs (34 atoms): 2,660 to 3,351 s each on 16 vCPUs (AMD EPYC).", "ωB97X-D3(BJ) saddle search and vibrations, and single points in four functionals, in PySCF (34 atoms): 5,307 s on 16 vCPUs (AMD EPYC).", "ωB97X-D3(BJ) relaxation of a complex, its vibrations, and single points in four functionals, in PySCF, 2 runs (34 atoms): 3,893 to 5,203 s each on 16 vCPUs (AMD EPYC, Intel Xeon).", "CCSD(T) in a triple-zeta basis, and MP2 in that and a quadruple-zeta one, in PySCF, 2 runs (20 to 21 atoms): 2,080 to 3,160 s each on 32 vCPUs (AMD EPYC).", "CCSD(T) in a triple-zeta basis, and MP2 in that and a quadruple-zeta one, in PySCF, 2 runs (13 to 14 atoms): 398 to 922 s each on 8 vCPUs (AMD EPYC)."]}